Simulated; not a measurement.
{"film": "amorphous In–Ga–Zn oxide (In:Ga:Zn = 2:1:2)", "defect": "two H in an oxygen vacancy", "series": "Pairs of H in oxygen vacancies in amorphous In–Ga–Zn oxide (In:Ga:Zn = 2:1:2), from site to site", "method": "Plane-wave PAW DFT in our DFT code, at the one k-point (¼, ¼, ¼) and at the film's own fixed lattice. r²SCAN found the structures, with the middle of a smooth cutoff at 330 eV in the searches and then at 540 eV. HSE06, DD-PBE0 and HISS are single points at those structures, at 510 eV. DD-PBE0 has 1/ε∞ = 0.265 of exact exchange, by the film's calculated ε∞, and HISS is a double range-separated hybrid. An even number of electrons was relaxed without spin, and then tested for a lower magnetic state in r²SCAN, but in the hybrids only at saddles with a narrow gap. \"HSE06, relaxed\" is no single point, but has each structure converged again in HSE06. At each charge DFT relaxed starting structures about the site, and for a full shell that stayed there a learned potential proposed more. The lowest form at the site was taken, which needn't be the lowest in the cell. Where hops were searched, it then settled, step by step, into any lower minimum that it reaches with its electrons kept, either over less than 0.2 eV or, if that minimum is no hop away, by a way no higher than its lowest hop. Values are for the settled form unless they say otherwise. At charge 0 only forms with both H on metals were searched, and others may lie lower. At +2, which was searched less widely, the pair is H₂, or one H on metal with a hydroxyl near it. A hop moves an O or H by over 1.5 Å to another site, or changes what an H is bonded to. It keeps any trapped electrons at every minimum and saddle on its way, and in r²SCAN has a barrier back of at least 0.15 eV. Its barrier is r²SCAN's highest saddle over the start, with no zero-point energy or correction for images. Where it has several, those within 0.1 eV of that one were tested too, and some lower ones, as where its prefactor is large. Its rate adds the waiting time over any of them that lengthens the wait by a quarter or more in some method. An untested one may still be the slowest. A rate is along that one way, and counts no time in any minimum but the start. A hop's end may fall further. A single hop may be undone, so these aren't the activation energies of diffusion. Climbing-image nudged elastic bands (NEBs) ran towards the likeliest neighbouring minima. A saddle was sought at each hump, and any that converged was relaxed down both sides, until saddles, or NEBs with no hump, joined the two ends, or a few rounds had run. The lowest hops found are given, with each sort of end in turn. Rates are from harmonic transition-state theory with quantum modes and no thermal expansion, times Skodje and Truhlar's tunnelling factor for a parabolic barrier. A prefactor is one saddle's rate divided by exp(−barrier/kT), so it includes the zero-point energy, which the barrier leaves out. Every method's rate has r²SCAN's prefactor, in which any other mode within 15 cm⁻¹ of zero counts as 15. The modes are the whole cell's, at the lower cutoff. Structures and charges are r²SCAN's. In, Ga and Zn count as bonded to O within 2.65, 2.35 and 2.5 Å, and to H within 2.45, 2.2 and 2.25. A bond to O is broken or made if it passes that by 0.15 Å on both sides. Coordinates are in Å from the O, the vacant site, the H or the middle of two H.", "film's_making": "The film is modelled by 7 cubic, periodic and stoichiometric cells of 161 atoms, with no surface and no hydrogen of their own. A learned potential cooled each from a melt, at 10 K/ps from 1,900 to 700 K, at no pressure. 1 more of this film's cells was dropped for beginning to crystallise. r²SCAN relaxed the cells to zero pressure, though a cube keeps a shear stress of about 1 GPa, and aged them: it put a vacancy (neutral, and +2) or a proton at each O, or a hydride beside each metal atom, relaxed, undid that and relaxed again, and kept any form that was over 0.04 eV lower with no O–O or metal–metal bond. A wider search can still find lower ones. A sputtered or ALD film isn't made so, and its structure may differ.", "known_errors": "At 34 sites r²SCAN's search was repeated with twice the effort and another seed. Of their 50 lowest barriers, 37 stayed within 0.05 eV. The rest moved by a median of 24%, and three several-fold, mostly as the defect began in another form. At the full cutoff and with opposite finite differences, 12 hops' r²SCAN prefactors moved by 0.08 of a decade (root mean square; 20%), but the harmonic approximation itself wasn't tested. Converged again in cells eight times as large, in r²SCAN at the lower cutoff, 61 barriers moved by 0.10 eV (root mean square; 12% of their mean), and most where the defect rearranges the film widely. Nine more had saddles whose filled level lay over r²SCAN's conduction edge or within 0.3 eV of it, and at least four of those ionised. Even with their electrons kept at the defect, the nine fell by 25% on average (17% in HSE06 at those structures), and two by over 75%. At the same structures, 31 r²SCAN barriers differed in VASP by 0.05 eV (root mean square; 6%). Against the RPA at the same structures, 36 barriers of defects with H were on average 12% lower in r²SCAN, and 7 to 8% in HSE06 and DD-PBE0, while HISS's scattered by 12%. For 24 of bare vacancies, the root mean square difference was 5% in HSE06 and DD-PBE0, 10% in r²SCAN and 14% in HISS.", "lab_check": "We found no measured barrier or rate that is known to be this defect's, so these values are unchecked. Models of films' anneals and transistors' drift that were built on like calculations have missed their tests against measurements.", "cell": {"atoms": "In28 Ga14 Zn28 O91", "side_Å": 12.76, "film's_density_g/cm³": 6.03}, "site": "cell 5, site 157 (InGaZn), an O that was chosen at random, apart from its cell's others", "charges": [{"charge": "0", "start": {"vacant_O_site_in_the_perfect_film": {"its_metals_(and_how_many_O_each_has)": "Ga at 1.80 Å (4 O), Zn at 1.96 Å (4 O), In at 2.10 Å (5 O)", "Bader_charge_e": -1.29, "electron's_potential_energy_over_the_mean_at_O_eV": -0.21}, "hydrogen_is": "two H on metals", "hydrogen": [{"nearest_O_Å": 2.479, "its_metals": "In at 1.85 Å (4 O), In at 2.00 Å (5 O)", "other_H_Å": 2.414, "Bader_charge_e": -0.45}, {"nearest_O_Å": 2.689, "its_metals": "Ga at 1.63 Å (3 O), Zn at 1.78 Å (3 O), In at 2.37 Å (4 O)", "other_H_Å": 2.414, "Bader_charge_e": -0.47}]}, "search": "61 relaxations at neighbouring places, 25 NEBs and 19 saddles", "ionising": "It can give electrons to the conduction band, as it becomes one H on metal and a hydroxyl. In r²SCAN the lowest such way found has its top 1.30 eV over the start. That is only an upper bound, and has no rate, since the band lies well over its true edge at this k-point.", "hops": [{"hop": "H moves among the metals", "saddles_on_the_way": 1, "H_moves_Å": [3.02, 0.36], "film's_change": {"furthest_move": "O by 1.66 Å", "move_over_0.5_Å": "7 O and 3 Zn", "bonds_broken": "1 In–O, 1 Ga–O and 3 Zn–O", "bonds_made": "2 In–O, 1 Ga–O and 2 Zn–O"}, "saddle": {"its_unstable_mode_moves_most": "H", "hydrogen": [{"nearest_O_Å": 2.359, "its_metals": "In at 1.71 Å (3 O)", "other_H_Å": 3.56, "Bader_charge_e": -0.29}, {"nearest_O_Å": 2.667, "its_metals": "Ga at 1.67 Å (3 O), Zn at 1.88 Å (3 O), In at 2.18 Å (4 O)", "other_H_Å": 3.56, "Bader_charge_e": -0.47}], "atoms_within_3.5_Å_of_the_moving_H_xyz": "H 0.00 0.00 0.00; In -1.64 0.17 -0.47; O 1.94 0.97 0.92; O -0.44 1.98 1.55; O -1.01 -0.42 -2.51; O -0.68 -2.65 -0.23; In 2.47 1.41 -0.96; In -0.25 -2.35 -2.22; O -2.40 2.19 -0.46; In 2.99 -0.78 1.33; Zn 0.12 -3.05 1.47", "imaginary_wavenumber_cm⁻¹": 58}, "end": {"hydrogen_is": "two H on metals", "hydrogen": [{"nearest_O_Å": 2.57, "its_metals": "In at 1.78 Å (4 O)", "other_H_Å": 4.941, "Bader_charge_e": -0.39}, {"nearest_O_Å": 2.701, "its_metals": "Ga at 1.63 Å (3 O), In at 2.11 Å (4 O)", "other_H_Å": 4.941, "Bader_charge_e": -0.47}]}, "end_over_the_start_eV": {"r²SCAN": 0.23, "HSE06": 0.22, "DD-PBE0": 0.21, "HISS": 0.15, "HSE06, relaxed": 0.21}, "barrier_eV": {"r²SCAN": 0.56, "HSE06": 0.44, "DD-PBE0": 0.42, "HISS": 0.28}, "barrier's_range_across_methods": {"eV": 0.29, "percent_of_their_mean": 67}, "repeats": [{"method": "Exact exchange with RPA correlation in our DFT code, on r²SCAN's orbitals, with a screening cutoff of 200 eV and at the same k-point and structures. The program warns of so coarse a mesh, but in one InGaZnO₄ cell a 2×2×2 one moved a level and two barriers by under 0.01 eV (about 1% of a barrier).", "barrier_eV": 0.46}], "zero-point_change_eV": 0.02, "rates": {"100 °C": {"prefactor_THz": 24.0, "log10_of_the_rate_per_second": {"r²SCAN": 5.8, "HSE06": 7.4, "DD-PBE0": 7.6, "HISS": 9.6}, "range_in_decades": 3.8, "H's_rate_over_D's": 1.2}, "250 °C": {"prefactor_THz": 29.0, "log10_of_the_rate_per_second": {"r²SCAN": 8.0, "HSE06": 9.2, "DD-PBE0": 9.4, "HISS": 10.8}, "range_in_decades": 2.7, "H's_rate_over_D's": 1.1}, "400 °C": {"prefactor_THz": 32.0, "log10_of_the_rate_per_second": {"r²SCAN": 9.3, "HSE06": 10.2, "DD-PBE0": 10.3, "HISS": 11.4}, "range_in_decades": 2.1, "H's_rate_over_D's": 1.1}}, "notes": ["At the saddle, a run in relaxed HSE06 failed."]}, {"hop": "from two H on metals to H₂", "saddles_on_the_way": 1, "H_moves_Å": [1.12, 2.3], "film's_change": {"furthest_move": "O by 0.82 Å", "move_over_0.5_Å": "4 O, 2 Zn and 1 In", "bonds_broken": "1 In–O, 2 Ga–O and 2 Zn–O", "bonds_made": "1 In–O and 2 Zn–O"}, "saddle": {"its_unstable_mode_moves_most": "H", "hydrogen": [{"nearest_O_Å": 2.551, "its_metals": "In at 1.97 Å (4 O), In at 2.44 Å (5 O)", "other_H_Å": 1.039, "Bader_charge_e": -0.33}, {"nearest_O_Å": 2.743, "its_metals": "Ga at 1.85 Å (3 O), Zn at 2.21 Å (3 O), In at 2.28 Å (4 O)", "other_H_Å": 1.039, "Bader_charge_e": -0.08}], "atoms_within_3.5_Å_of_the_moving_H_xyz": "H 0.00 0.00 0.00; H -0.19 -0.97 0.31; Ga -0.22 1.04 -1.51; Zn 1.14 1.84 0.46; In 1.72 -1.45 0.32; O -1.19 -0.38 -2.44; O 1.43 -1.65 -1.79; Ga -0.36 -2.05 -2.18; O -1.52 2.36 -1.28; O 1.61 1.40 2.28; O -3.03 -0.43 0.75; O -1.30 -1.08 2.69; O 1.20 -1.91 2.23; In -2.00 -2.43 1.07; O -1.48 -2.89 -1.02; In 0.79 -0.23 3.34", "imaginary_wavenumber_cm⁻¹": 890}, "end": {"hydrogen_is": "H₂", "hydrogen": [{"nearest_O_Å": 2.498, "other_H_Å": 0.755, "Bader_charge_e": -0.15}, {"nearest_O_Å": 1.835, "its_metals": "In at 2.41 Å (5 O)", "other_H_Å": 0.755, "Bader_charge_e": 0.1}], "trapped_electrons": {"in_a_bond_whose_level_is_mixed_with_r²SCAN's_highest_valence_state,_or_lies_under_it": "In with 3 O (and gains 0.46 e), Ga with 3 O (and gains 0.57 e)", "closest_of_those_metals": "In–Ga at 2.80 Å, against 3.42 in the perfect film"}}, "end_over_the_start_eV": {"r²SCAN": -0.01, "HSE06": -0.05, "DD-PBE0": -0.05, "HISS": -0.08, "HSE06, relaxed": -0.04}, "barrier_eV": {"r²SCAN": 1.06, "HSE06": 1.12, "DD-PBE0": 1.14, "HISS": 1.23, "HSE06, relaxed": 1.13}, "barrier's_range_across_methods": {"eV": 0.17, "percent_of_their_mean": 15}, "zero-point_change_eV": -0.05, "rates": {"100 °C": {"prefactor_THz": 40.0, "log10_of_the_rate_per_second": {"r²SCAN": -0.7, "HSE06": -1.6, "DD-PBE0": -1.8, "HISS": -3.0, "HSE06, relaxed": -1.7}, "range_in_decades": 2.3, "H's_rate_over_D's": 2.7}, "250 °C": {"prefactor_THz": 21.0, "log10_of_the_rate_per_second": {"r²SCAN": 3.1, "HSE06": 2.5, "DD-PBE0": 2.3, "HISS": 1.5, "HSE06, relaxed": 2.4}, "range_in_decades": 1.6, "H's_rate_over_D's": 2.0}, "400 °C": {"prefactor_THz": 16.0, "log10_of_the_rate_per_second": {"r²SCAN": 5.3, "HSE06": 4.8, "DD-PBE0": 4.7, "HISS": 4.0, "HSE06, relaxed": 4.7}, "range_in_decades": 1.3, "H's_rate_over_D's": 1.7}}}, {"hop": "from two H on metals to one H on metal and a hydroxyl", "saddles_on_the_way": 2, "H_moves_Å": [0.23, 2.69], "film's_change": {"furthest_move": "O by 0.71 Å", "move_over_0.5_Å": "1 O", "bonds_broken": "1 In–O"}, "saddle": {"its_unstable_mode_moves_most": "H", "hydrogen": [{"nearest_O_Å": 2.445, "its_metals": "In at 1.80 Å (4 O), In at 1.99 Å (5 O)", "other_H_Å": 2.892, "Bader_charge_e": -0.45}, {"nearest_O_Å": 1.44, "next_O_Å": 2.5, "between_those_O_Å": 2.94, "nearest_O's_metals": "Zn at 1.92 Å (4 O), In at 2.06 Å (4 O), Zn at 2.41 Å (4 O)", "its_metals": "Zn at 1.80 Å (4 O), Ga at 1.83 Å (3 O), In at 2.21 Å (4 O)", "other_H_Å": 2.892, "Bader_charge_e": -0.06}], "atoms_within_3.5_Å_of_the_moving_H_xyz": "H 0.00 0.00 0.00; O 1.26 -0.46 0.52; Zn -0.15 1.41 1.10; Ga -1.57 0.25 -0.90; In -0.02 -2.04 0.86; O 0.83 2.35 -0.24; O 0.00 -2.26 -1.34; O -0.71 0.79 -2.48; H -1.82 -2.13 0.72; Zn 2.75 -0.71 -0.66; Zn 0.50 -0.94 -2.84; O 0.08 1.05 2.99; O -2.53 -1.13 -1.86; O -2.92 1.51 -0.65; In 0.57 2.51 -2.34", "imaginary_wavenumber_cm⁻¹": 1219}, "end": {"hydrogen_is": "one H on metal and a hydroxyl", "hydrogen": [{"nearest_O_Å": 2.459, "its_metals": "In at 1.91 Å (4 O), In at 1.92 Å (5 O)", "other_H_Å": 4.419, "Bader_charge_e": -0.47}, {"nearest_O_Å": 0.993, "next_O_Å": 1.72, "between_those_O_Å": 2.71, "nearest_O's_metals": "Zn at 1.96 Å (4 O), In at 2.14 Å (4 O)", "other_H_Å": 4.419, "Bader_charge_e": 0.61}], "trapped_electrons": {"of_the_highest_filled_level": "Ga with 3 O has 16% (and gains 0.69 e), Zn with 3 O has 13% (and gains 0.33 e), In with 4 O has 6% (and gains 0.27 e)", "closest_of_those_metals": "Ga–Zn at 2.53 Å, against 2.95 in the perfect film"}}, "end_over_the_start_eV": {"r²SCAN": -0.75, "HSE06": -0.86, "DD-PBE0": -0.86, "HISS": -0.82}, "barrier_eV": {"r²SCAN": 1.42, "HSE06": 1.41, "DD-PBE0": 1.42, "HISS": 1.56, "HSE06, relaxed": 1.41}, "barrier's_range_across_methods": {"eV": 0.15, "percent_of_their_mean": 10}, "zero-point_change_eV": -0.06, "rates": {"100 °C": {"prefactor_THz": 560.0, "log10_of_the_rate_per_second": {"r²SCAN": -4.4, "HSE06": -4.3, "DD-PBE0": -4.5, "HISS": -6.3, "HSE06, relaxed": -4.3}, "range_in_decades": 2.0, "H's_rate_over_D's": 3.3}, "250 °C": {"prefactor_THz": 220.0, "log10_of_the_rate_per_second": {"r²SCAN": 0.7, "HSE06": 0.8, "DD-PBE0": 0.6, "HISS": -0.7, "HSE06, relaxed": 0.7}, "range_in_decades": 1.4, "H's_rate_over_D's": 2.0}, "400 °C": {"prefactor_THz": 160.0, "log10_of_the_rate_per_second": {"r²SCAN": 3.6, "HSE06": 3.7, "DD-PBE0": 3.5, "HISS": 2.5, "HSE06, relaxed": 3.6}, "range_in_decades": 1.1, "H's_rate_over_D's": 1.7}}, "notes": ["At the end, relaxing in HSE06 led to another structure, with a move of 0.6 Å, so that has no value."]}]}], "note_on_the_runs": "A run of rough relaxations has up to four, with the time of all and the steps of the longest.", "run_times": ["rough r²SCAN relaxations of a search, in our DFT code, 16 runs (162 atoms): 290 to 617 s each on 8 vCPUs (AMD EPYC).", "rough r²SCAN bands, with their saddles and descents, in our DFT code, 25 runs (162 atoms): 143 to 1,524 s each on 8 vCPUs (AMD EPYC).", "r²SCAN saddle search and single point, in our DFT code, 4 runs (162 atoms): 277 to 376 s each on 8 vCPUs (AMD EPYC).", "single points in HSE06, DD-PBE0, HISS, with the search for lower states, in our DFT code, 6 runs (162 atoms): 36 to 42 s each on one H200.", "r²SCAN relaxation and single point, in our DFT code, 3 runs (162 atoms): 211 to 259 s each on 8 vCPUs (AMD EPYC).", "HSE06 relaxation and single point, in our DFT code, 3 runs (162 atoms): 30 to 34 s each on one H200.", "the whole cell's rough r²SCAN force constants, by finite differences, in our DFT code, 4 runs (162 atoms): 148 to 160 s each on one H200.", "HSE06 saddle search and single point, in our DFT code, 2 runs (162 atoms): 26 to 33 s each on one H200.", "single point with r²SCAN, then the RPA, in our DFT code, 2 runs (162 atoms): 80 to 81 s each on one H200."]}